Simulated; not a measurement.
{"formula": "Ca2Ga", "space_group": "P-62m", "property": "plasma frequency and Fermi velocity", "method": {"name": "r²SCAN", "program": "Our DFT code and BoltzTraP2 26.3.1", "known_error": "In our tests on 28 metals, its plasma frequencies missed the measured ones by 13% in the median and were mostly too high, most of all in the magnets Fe and FeSn, at 1.7 and 2.6 times the measured."}, "notes": ["BoltzTraP2 interpolated the bands from 2912 irreducible k-points. The sums over the Fermi surface are at 300 K, without spin–orbit coupling. The plasma frequency is Drude's, unscreened. All electrons are taken to have one mean free path λ, which isn't calculated. Correlations that make electrons heavier are left out."], "caution": "Some of these results are doubtful; see the notes after them.", "structure": {"cell": {"a": 8.633, "c": 4.16}, "sites": [["Ca", "3f", 0.4046, 0, 0], ["Ca", "3g", 0.7414, 0, 0.5], ["Ga", "1a", 0, 0, 0], ["Ga", "2d", "1/3", "2/3", 0.5]], "relaxed_in": "r²SCAN", "starting_structure": "a guess, made by putting other elements into another crystal's structure, and relaxing or resizing it with learned potentials"}, "values": {"plasma_frequency_eV": 2.58, "rms_fermi_velocity_1e5_m_per_s": 3.08, "resistivity_times_mean_free_path_1e-16_ohm_m2": 29.8, "lowest_plasma_frequency_eV": 1.09, "highest_plasma_frequency_eV": 4.19, "resistivity_times_mean_free_path_along_best_axis_1e-16_ohm_m2": 13.5, "resistivity_times_mean_free_path_along_worst_axis_1e-16_ohm_m2": 76.2}, "ground_state": {"method": "r²SCAN", "program": "our DFT code", "energy_above_hull_meV_per_atom": 47, "magnetic_order": "none"}, "repeats": [{"of": "a sum over the Fermi surface", "report": ["Fermi surface at 300 K, on the structure that our DFT code relaxed, by BoltzTraP2 on VASP's bands in r²SCAN without spin–orbit coupling.", "The plasma frequency is 1.06 eV in the ab plane and 4.11 along c, with a root mean square of 2.53. The root-mean-square velocity is 3.06 × 10⁵ m/s. On its own k-mesh and at 300 K, this sum has 0.78 states per eV and atom at the Fermi level.", "With one mean free path for all electrons, the resistivity times that path is 80.8 × 10⁻¹⁶ Ω m² in the ab plane and 13.0 along c, with a harmonic mean of 29.5.", "Each run chooses its own uniform k-mesh, which here has 1,024 points, so part of any difference from another run may be the mesh's."], "run_times": {"this_calculation": ["BoltzTraP2, band interpolation and Boltzmann transport, 2 runs (9 atoms, 8 bands): 3 s (42 irreducible k-points) and 3 s (90 irreducible k-points) on 4 vCPUs (Intel Xeon)."]}}], "notes_on_the_results": {"notes": ["The plasma frequency is 1.09 eV in the ab plane and 4.19 along c, with a root mean square of 2.58. On their own k-mesh, these sums have 0.80 states per eV and atom at the Fermi level.", "The resistivity times λ is 76.2 × 10⁻¹⁶ Ω m² in the ab plane and 13.5 along c, with a harmonic mean of 29.8.", "Its free electrons move almost only along one direction. Such a metal often opens a gap by a Peierls distortion, which needs a larger cell or less symmetry than the relaxation allows.", "The remaining notes are on the crystal's structure and ground state.", "Another structure of this formula, one built by analogy with a form of Ca₂In, in space group Pnma, lies 25 meV per atom below the crystal."]}, "run_times": {"this_property": ["Our DFT code, r²SCAN single point with band energies (9 atoms, 250 k-points, bands at 42 k-points): 34 s on 4 vCPUs (Intel Xeon).", "Our DFT code, r²SCAN single point with band energies, 11 runs (9 atoms, 250 k-points): from 12 s (bands at 90 k-points) to 53 s (bands at 1,456 k-points) on 16 vCPUs, summing to 4.1 min.", "BoltzTraP2, band interpolation and Boltzmann transport, 6 runs (9 atoms, 8 bands): from 4 s (42 irreducible k-points) to 83 s (2,912 irreducible k-points) on 4 vCPUs (Intel Xeon), summing to 2.0 min.", "Together these used 76 vCPU-minutes."]}}